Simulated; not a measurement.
{"material": "P-6m2 WN(0001) on Pbca HfO₂(011)", "family": "metals on semiconductors and insulators", "design": {"substrate": "HfO2 Pbca", "film": "WN", "fit": 1}, "method": "One abrupt interface between two stoichiometric slabs in vacuum, at 0 K, with the film strained to the substrate. Indices are on the axes of each space group's standard setting. Each crystal was relaxed beforehand in r²SCAN+rVV10 in VASP. The learned potential PET-MAD ranked its faces and endings, and with D3 chose the arrangement, and but for magnetic metals and some other magnets set the film's thinning and inner displacements and each slab's far face, which DFT holds as they are. r²SCAN+rVV10 in our DFT code (PAW, 480 eV, dipole correction) relaxed up to 6 Å on each side of the interface, and the same atoms of each slab alone, for up to three pairs of endings. The values are those of the pair with the highest work of separation less the cost of its two cuts, which is the potential's less what the bare slabs gain in DFT. Band edges are those of the unstrained bulk crystals in HSE06, plus any spin–orbit shift from r²SCAN in VASP, lined up by the atoms' potentials in each slab's middle, and followed to the interface along any field there.", "check_against_measurements": {"summary": "The barriers were compared with published measurements on 249 pairs, whatever face was measured and with a pair's two barriers related by its measured gap, and were 0.45 eV off for electrons and 0.53 for holes (root mean square), with the largest misses on wide gaps. Their differences between two substrates under one metal beat predicting none, though for electrons only narrowly without the gaps of over 5 eV, but those between two metals on one substrate didn't: they were 0.44 eV off against 0.38, though 70% of those measured at 0.2 eV or more had the right sign. The works were compared with those of 62 pairs, mostly from liquid drops on ceramics or glass and then raised by 28% (the median by which the solid metals' calculated surface energies exceed their liquids' measured surface tensions), and were 0.76 J/m² too high on average, most of all on nitrides, SiC and diamond, and their differences were worse than predicting none (1.04 against 0.54 J/m²). The dipole is unchecked. Where two metals' barriers were calculated to differ by 0.65 eV or more, the measured difference was typically a third of that, so a ranking of metals is the calculation's, and may not hold in real contacts. The 25 electron barriers that were calculated at 0.6 eV or less, with 1.5 eV or more for holes, were 0.5 eV too low on average. About a fifth of the library was added after this comparison: most of its magnets, ordered alloys and semimetals, every crystal of over 24 atoms, and those with Pr, Nd or a noble gas. Eleven electron barriers with those metals, seven of them Cr's, were then 0.77 eV off, or 0.43 without Cr on BN, which was 2.2 eV too low. Three more were stopped unfinished.", "properties": {"electron barrier": {"bar": "missed, with an error in a change of substrate of 0.63 eV, against a bar of 0.40 and 1.31 for predicting no change", "least_change_taken_as_resolved": "0.65 eV"}, "hole barrier": {"bar": "missed, with an error in a change of substrate of 0.80 eV, against a bar of 0.40 and 1.71 for predicting no change", "least_change_taken_as_resolved": "0.8 eV"}}, "failed": {"a barrier's change between two metals on one substrate": "an error of 0.44 eV, against a bar of 0.40 and 0.38 for predicting no change", "work of separation": "an error in a change of 1.04 J/m², against a bar of 0.45 and 0.54 for predicting no change"}}, "known_limit": "Against measurements of liquid metals on crystals with a gap, this method's works of separation did worse than predicting no change. They are those of ideal, clean faces, and can be many times the measured ones, above all on diamond, SiC and nitrides.", "warnings": ["Nothing tests how far the two crystals would react in time, or whether this interface could be grown. Other faces, endings or oxygen contents can give very different values."], "substrate": {"formula": "HfO2", "space_group": "Pbca", "lattice_lengths_A": [5.037, 9.968, 5.214], "face": "(011)", "cells_in_the_ending": 1, "outer_planes_before_relaxing": "HfO, HfO₂ at 0.4 Å, O₃ at 0.8 Å, HfO at 1.2 Å", "on_the_relaxed_bare_face": "each element's outermost atom lies at a depth of 0.0 Å for O and 0.7 Å for Hf", "hse06_gap_eV": 6.01, "r2scan_rvv10_gap_without_spin_orbit_coupling_eV": 4.88, "spin_orbit_coupling_included": true, "bare_ionisation_energy_eV": 7.67, "bare_electron_affinity_eV": 1.66}, "film": {"formula": "WN", "space_group": "P-6m2", "lattice_lengths_A": [2.845, 2.845, 2.888], "face": "(0001)", "cells_in_the_ending": 1, "outer_planes_before_relaxing": "W, N at 1.4 Å, W at 2.9 Å", "on_the_relaxed_bare_face": "each element's outermost atom lies at a depth of 0.0 Å for W and 1.4 Å for N", "note": "The lattice lengths are the unstrained crystal's, and the bare levels the strained film's.", "bare_work_function_eV": 5.26}, "fit": "8 cells of WN(0001) on 1 of HfO₂(011), with [10-10] along [100], in 56.7 Å² and 160 atoms; the film is strained by +2.2% and −1.1% in the plane and −0.3% along its normal", "values": {"electron_barrier_eV": 1.3, "hole_barrier_eV": 4.71, "work_of_separation_J_per_m2": 2.17, "shortest_distance_across_A": 2.05, "interface_dipole_eV": 2.31}, "standard_errors": {}, "definitions": {"electron_barrier_eV": "The substrate's conduction edge less the Fermi level.", "hole_barrier_eV": "The Fermi level less the substrate's valence edge.", "work_of_separation_J_per_m2": "The energy to part the interface into two relaxed slabs, with the film still strained.", "shortest_distance_across_A": "The shortest distance between an atom of the substrate and one of the film.", "interface_dipole_eV": "How far joining raises the film's levels against the substrate's, from where a common vacuum level puts them."}, "search": ["the learned potential PET-MAD, with D3's dispersion, relaxed 32 placings of 2 pairs of endings, and has a work of separation of 2.04 J/m² for this one", "HfO₂ ends, before relaxing and in one cell of its face, in HfO, HfO₂ at 0.4 Å, O₃ at 0.8 Å, HfO at 1.2 Å", "WN ends, before relaxing and in one cell of its face, in W, N at 1.4 Å, W at 2.9 Å"], "other_endings": ["in the same DFT with WN ending in N, W at 1.4 Å, N at 2.9 Å, which ranks 0.84 J/m² behind: electron barrier 4.13 eV, hole barrier 1.88 eV, dipole +1.32 eV and work of separation 1.33 J/m², with a bare work function of 7.11 eV for WN and N–O nearest across (its joined cell's furthest atom, of O, moved 0.59 Å)"], "bonding": "shortest distance across 2.05 Å (W–O, the film's atom first); contacts within 1.17 times their covalent radii and 0.7 Å of both atoms' shortest: W–O 14.1 per nm² at 2.05–2.38 Å, W–Hf 7.1 per nm² at 2.63–2.97 Å", "structure": {"cell_A": [[5.037, 0.0, 0.0], [0.0, 11.249, 0.0], [0.0, 0.0, 43.2]], "symbols": "Hf O Hf O O O O O O Hf O Hf Hf O Hf O O O O O O Hf O Hf Hf O Hf O O O O O O Hf O Hf Hf O Hf O O O O O O Hf O Hf Hf O Hf O O O O O O Hf O Hf Hf O Hf O O O O O O Hf O Hf Hf O Hf O O O O O O Hf O Hf Hf O Hf O O O O O O Hf O Hf N W N W N W N W N W N W N W N W N W N W N W N W N W N W N W N W N W N W N W N W N W N W N W N W N W N W N W N W N W N W N W N W", "substrate_atoms": 96, "positions_from_the_learned_potential_A": [[4.28, 10.66, 7.73], [0.53, 0.67, 6.94], [1.38, 4.96, 7.64], [2.39, 6.56, 7.08], [2.56, 3.29, 7.72], [0.1, 3.3, 7.84], [2.68, 9.3, 8.02], [0.12, 8.84, 7.87], [4.64, 5.66, 8.28], [3.68, 7.47, 8.32], [3.07, 0.69, 8.65], [1.3, 1.78, 8.42], [3.85, 3.84, 9.32], [2.06, 5.07, 9.47], [1.35, 9.25, 9.62], [0.37, 11.08, 9.42], [0.03, 7.66, 10.09], [2.56, 7.58, 10.1], [0.06, 2.3, 10.18], [2.56, 2.43, 10.36], [3.1, 10.03, 10.61], [3.75, 0.72, 10.67], [4.47, 5.0, 10.95], [1.21, 6.14, 11.02], [3.83, 8.39, 11.7], [0.64, 9.46, 11.69], [1.23, 2.57, 12.02], [1.88, 4.49, 12.13], [2.51, 0.84, 12.33], [5.02, 0.79, 12.44], [2.51, 6.88, 12.55], [5.02, 6.82, 12.66], [4.37, 3.17, 12.88], [3.75, 5.11, 12.96], [3.18, 9.52, 13.26], [1.29, 10.56, 13.28], [3.75, 1.52, 14.02], [1.86, 2.56, 14.04], [1.29, 6.97, 14.34], [0.66, 8.91, 14.42], [0.01, 5.26, 14.64], [2.53, 5.2, 14.75], [0.01, 0.05, 14.86], [2.53, 11.24, 14.97], [3.18, 7.59, 15.19], [3.81, 9.52, 15.27], [4.37, 2.69, 15.57], [1.23, 3.73, 15.59], [3.81, 5.94, 16.33], [0.66, 6.98, 16.35], [1.23, 0.14, 16.65], [1.86, 2.08, 16.73], [2.51, 9.67, 16.95], [5.02, 9.62, 17.06], [2.51, 4.47, 17.17], [5.02, 4.41, 17.28], [4.37, 0.75, 17.5], [3.75, 2.69, 17.58], [3.18, 7.11, 17.88], [1.29, 8.15, 17.9], [3.75, 10.35, 18.64], [1.86, 0.14, 18.66], [1.29, 4.56, 18.96], [0.66, 6.49, 19.04], [0.01, 2.84, 19.26], [2.53, 2.78, 19.37], [0.01, 8.88, 19.48], [2.54, 8.83, 19.61], [3.16, 5.17, 19.76], [3.82, 7.07, 19.83], [4.39, 0.15, 20.32], [1.21, 1.3, 20.21], [3.81, 3.53, 20.9], [0.58, 4.67, 20.94], [1.26, 8.97, 21.21], [1.87, 10.9, 21.47], [2.53, 7.26, 21.55], [5.01, 7.33, 21.69], [2.47, 2.07, 21.83], [5.0, 2.0, 21.88], [4.53, 9.76, 22.69], [3.69, 0.42, 22.32], [3.08, 4.73, 22.35], [1.28, 5.81, 22.51], [3.69, 7.86, 23.27], [1.89, 8.86, 23.25], [1.25, 2.26, 23.64], [0.58, 4.12, 23.46], [4.9, 0.89, 24.18], [2.47, 0.34, 24.14], [0.03, 6.57, 24.14], [2.52, 6.3, 24.26], [2.93, 2.94, 24.44], [3.86, 4.74, 24.28], [4.05, 8.56, 25.29], [0.95, 10.31, 24.24], [4.11, 2.89, 36.26], [2.46, 2.89, 35.14], [4.16, 2.89, 33.6], [2.5, 2.89, 32.24], [4.18, 2.89, 30.82], [2.52, 2.86, 29.38], [4.17, 2.81, 27.99], [2.59, 2.93, 26.44], [4.11, 5.7, 36.26], [2.46, 5.7, 35.14], [4.16, 5.7, 33.6], [2.5, 5.7, 32.24], [4.17, 5.68, 30.81], [2.52, 5.73, 29.37], [4.19, 5.73, 27.95], [2.48, 5.76, 26.52], [1.59, 4.29, 36.26], [4.98, 4.29, 35.14], [1.64, 4.29, 33.6], [5.02, 4.29, 32.24], [1.65, 4.29, 30.82], [5.03, 4.28, 29.37], [1.79, 4.29, 28.01], [0.09, 4.22, 26.69], [4.11, 8.51, 36.26], [2.46, 8.51, 35.14], [4.16, 8.51, 33.6], [2.5, 8.51, 32.24], [4.15, 8.51, 30.85], [2.47, 8.51, 29.39], [4.11, 8.46, 28.1], [2.44, 8.58, 26.62], [1.59, 7.11, 36.26], [4.98, 7.1, 35.14], [1.64, 7.1, 33.6], [5.02, 7.1, 32.24], [1.65, 7.11, 30.82], [5.01, 7.08, 29.36], [1.57, 7.12, 27.95], [0.01, 6.93, 26.32], [4.11, 0.08, 36.26], [2.46, 0.07, 35.14], [4.16, 0.07, 33.6], [2.5, 0.07, 32.24], [4.16, 0.08, 30.83], [2.49, 0.11, 29.37], [4.14, 0.1, 27.98], [2.5, 0.16, 26.46], [1.59, 9.92, 36.26], [4.98, 9.92, 35.14], [1.64, 9.92, 33.6], [5.02, 9.92, 32.24], [1.64, 9.92, 30.82], [4.99, 9.91, 29.42], [1.63, 9.97, 28.0], [4.97, 9.85, 26.68], [1.59, 1.48, 36.26], [4.98, 1.48, 35.14], [1.64, 1.48, 33.6], [5.02, 1.48, 32.24], [1.65, 1.48, 30.82], [5.03, 1.46, 29.36], [1.64, 1.49, 27.94], [5.02, 1.35, 26.42]], "relaxed_positions_A": [[4.28, 10.66, 7.73], [0.53, 0.67, 6.94], [1.38, 4.96, 7.64], [2.39, 6.56, 7.08], [2.56, 3.29, 7.72], [0.1, 3.3, 7.84], [2.68, 9.3, 8.02], [0.12, 8.84, 7.87], [4.64, 5.66, 8.28], [3.68, 7.47, 8.32], [3.07, 0.69, 8.65], [1.3, 1.78, 8.42], [3.85, 3.84, 9.32], [2.06, 5.07, 9.47], [1.35, 9.25, 9.62], [0.37, 11.08, 9.42], [0.03, 7.66, 10.09], [2.56, 7.58, 10.1], [0.06, 2.3, 10.18], [2.56, 2.43, 10.36], [3.1, 10.03, 10.61], [3.75, 0.72, 10.67], [4.47, 5.0, 10.95], [1.21, 6.14, 11.02], [3.83, 8.39, 11.7], [0.64, 9.46, 11.69], [1.23, 2.57, 12.02], [1.88, 4.49, 12.13], [2.51, 0.84, 12.33], [5.02, 0.79, 12.44], [2.51, 6.88, 12.55], [5.02, 6.82, 12.66], [4.37, 3.17, 12.88], [3.75, 5.11, 12.96], [3.18, 9.52, 13.26], [1.29, 10.56, 13.28], [3.75, 1.52, 14.02], [1.86, 2.56, 14.04], [1.29, 6.97, 14.34], [0.66, 8.91, 14.42], [0.01, 5.26, 14.64], [2.53, 5.2, 14.75], [0.01, 0.05, 14.86], [2.53, 11.24, 14.97], [3.18, 7.59, 15.19], [3.81, 9.52, 15.27], [4.37, 2.69, 15.57], [1.23, 3.73, 15.59], [3.81, 5.94, 16.33], [0.66, 6.98, 16.35], [1.23, 0.14, 16.65], [1.86, 2.08, 16.73], [2.51, 9.67, 16.95], [5.02, 9.62, 17.06], [2.51, 4.47, 17.17], [5.02, 4.41, 17.28], [4.37, 0.75, 17.5], [3.75, 2.69, 17.58], [3.18, 7.11, 17.88], [1.29, 8.15, 17.9], [3.75, 10.35, 18.64], [1.86, 0.14, 18.66], [1.29, 4.56, 18.96], [0.66, 6.49, 19.04], [0.01, 2.84, 19.26], [2.53, 2.78, 19.37], [0.01, 8.88, 19.48], [2.54, 8.83, 19.6], [3.18, 5.17, 19.73], [3.82, 7.07, 19.86], [4.38, 0.17, 20.28], [1.21, 1.3, 20.24], [3.82, 3.54, 20.93], [0.61, 4.66, 20.92], [1.25, 8.96, 21.25], [1.88, 10.9, 21.43], [2.52, 7.26, 21.54], [4.99, 7.3, 21.69], [2.47, 2.07, 21.83], [5.01, 1.98, 21.87], [4.54, 9.74, 22.62], [3.69, 0.41, 22.35], [3.11, 4.75, 22.33], [1.29, 5.79, 22.54], [3.68, 7.85, 23.31], [1.89, 8.85, 23.24], [1.25, 2.23, 23.65], [0.58, 4.09, 23.4], [4.87, 0.85, 24.13], [2.43, 0.31, 24.1], [0.05, 6.57, 24.13], [2.53, 6.24, 24.26], [2.9, 2.97, 24.43], [3.91, 4.72, 24.33], [4.08, 8.65, 25.22], [0.9, 10.28, 24.28], [4.13, 2.91, 36.28], [2.48, 2.91, 35.16], [4.18, 2.91, 33.62], [2.51, 2.91, 32.26], [4.18, 2.92, 30.83], [2.51, 2.9, 29.39], [4.1, 2.84, 27.97], [2.56, 2.97, 26.45], [4.13, 5.72, 36.28], [2.48, 5.72, 35.16], [4.18, 5.72, 33.62], [2.51, 5.72, 32.26], [4.17, 5.7, 30.83], [2.53, 5.75, 29.41], [4.16, 5.84, 27.9], [2.48, 5.79, 26.53], [1.61, 4.32, 36.28], [5.0, 4.31, 35.16], [1.66, 4.31, 33.62], [5.03, 4.31, 32.26], [1.62, 4.32, 30.83], [5.01, 4.31, 29.37], [1.79, 4.34, 28.02], [0.06, 4.27, 26.74], [4.13, 8.53, 36.28], [2.48, 8.53, 35.16], [4.18, 8.53, 33.62], [2.51, 8.53, 32.26], [4.16, 8.54, 30.88], [2.46, 8.53, 29.36], [4.13, 8.52, 28.14], [2.46, 8.64, 26.63], [1.61, 7.13, 36.28], [5.0, 7.13, 35.16], [1.66, 7.13, 33.62], [5.03, 7.13, 32.26], [1.67, 7.14, 30.83], [5.01, 7.1, 29.36], [1.54, 7.14, 27.89], [0.05, 6.98, 26.29], [4.13, 0.1, 36.28], [2.48, 0.1, 35.16], [4.18, 0.1, 33.62], [2.51, 0.1, 32.26], [4.16, 0.1, 30.86], [2.48, 0.13, 29.39], [4.11, 0.15, 27.97], [2.51, 0.21, 26.47], [1.61, 9.94, 36.28], [5.0, 9.94, 35.16], [1.66, 9.94, 33.62], [5.03, 9.94, 32.26], [1.64, 9.94, 30.82], [4.97, 9.96, 29.43], [1.62, 10.04, 27.96], [4.98, 9.9, 26.7], [1.61, 1.5, 36.28], [5.0, 1.5, 35.16], [1.66, 1.5, 33.62], [5.03, 1.5, 32.26], [1.64, 1.51, 30.84], [5.0, 1.5, 29.36], [1.6, 1.53, 27.92], [5.03, 1.42, 26.44]], "largest_force_eV_per_A": 0.054}, "run_times": ["structure search with the learned potential PET-MAD and D3 (160 atoms): 381 s on 16 vCPUs (AMD EPYC).", "r²SCAN+rVV10 potentials and edges of a bulk crystal in our DFT code (24 atoms): 12 s on 16 vCPUs (Intel Xeon).", "HSE06 band edges of a bulk crystal in our DFT code (24 atoms): 25 s on 60 vCPUs (AMD EPYC).", "r²SCAN+rVV10 relaxation of a slab in our DFT code, 5 runs (64 to 160 atoms): 107 to 1,891 s each on 16 vCPUs (Intel Xeon).", "r²SCAN+rVV10 single point of a slab in our DFT code, 5 runs (64 to 160 atoms): 57 to 1,062 s each on 16 vCPUs (Intel Xeon)."]}